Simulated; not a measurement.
{"material": "4H SiC(10-10) on Fm-3m BaS(100)", "family": "junctions of semiconductors and insulators", "design": {"substrate": "BaS", "film": "SiC 4H", "fit": 1}, "method": "One abrupt interface between two stoichiometric slabs in vacuum, at 0 K, with the film strained to the substrate. Indices are on the axes of each space group's standard setting. Each crystal was relaxed beforehand in r²SCAN+rVV10 in VASP. The learned potential PET-MAD ranked its faces and endings, and with D3 chose the arrangement, and but for magnetic metals and some other magnets set the film's thinning and inner displacements and each slab's far face, which DFT holds as they are. r²SCAN+rVV10 in our DFT code (PAW, 480 eV, dipole correction) relaxed up to 6 Å on each side of the interface, and the same atoms of each slab alone, for up to three pairs of endings. The values are those of the pair with the highest work of separation less the cost of its two cuts, which is the potential's less what the bare slabs gain in DFT. Band edges are those of the unstrained bulk crystals in HSE06, plus any spin–orbit shift from r²SCAN in VASP, lined up by the atoms' potentials in each slab's middle, and followed to the interface along any field there.", "check_against_measurements": {"summary": "The valence offsets were compared with published measurements on 103 pairs, whatever face was measured, and the conduction offsets on 40, many of them derived from measured gaps. They were 0.91 and 0.93 eV off (root mean square). Half of the valence offsets were within 0.38 eV, but 19 missed by over 1 eV, and the worst by 3.9 eV. Sorted afterwards, those with a face that is said to be made neutral by a partly filled plane, or with a warning of a field, did no better than predicting no change, and those with a gap of over 6 eV were about 1.2 eV off. The work and the dipole are unchecked. About a fifth of the library was added after this comparison: most of its magnets, ordered alloys and semimetals, every crystal of over 24 atoms, and those with Pr, Nd or a noble gas.", "properties": {"valence offset": {"bar": "missed, with a mean error in a change of 0.92 eV, against a bar of 0.35 and 1.76 for predicting no change", "least_change_taken_as_resolved": "0.95 eV"}, "conduction offset": {"bar": "missed, with a mean error in a change of 0.70 eV, against a bar of 0.35 and 1.42 for predicting no change", "least_change_taken_as_resolved": "0.95 eV"}}}, "known_limit": "Our DFT code often warns that a k-mesh, which is shifted off Γ, lacks the crystal's symmetry. For 107 bulk crystals with that warning, the HSE06 gaps were within 0.1 eV of VASP's. Its effect on the slabs is untested.", "warnings": ["Nothing tests how far the two crystals would react in time, or whether this interface could be grown. Other faces, endings or oxygen contents can give very different values."], "substrate": {"formula": "BaS", "space_group": "Fm-3m", "lattice_lengths_A": [6.388, 6.388, 6.388], "face": "(100)", "cells_in_the_ending": 1, "outer_planes_before_relaxing": "BaS, BaS at 3.2 Å", "on_the_relaxed_bare_face": "each element's outermost atom lies at a depth of 0.0 Å for Ba and 0.0 Å for S", "hse06_gap_eV": 3.07, "r2scan_rvv10_gap_without_spin_orbit_coupling_eV": 2.5, "spin_orbit_coupling_included": true, "bare_ionisation_energy_eV": 4.95, "bare_electron_affinity_eV": 1.88}, "film": {"formula": "SiC", "space_group": "P6_3mc (4H)", "lattice_lengths_A": [3.074, 3.074, 10.063], "face": "(10-10)", "cells_in_the_ending": 1, "outer_planes_before_relaxing": "SiC, Si₂C₂ at 0.9 Å, SiC at 1.8 Å, SiC at 2.7 Å", "on_the_relaxed_bare_face": "each element's outermost atom lies at a depth of 0.0 Å for C and 0.0 Å for Si", "note": "The lattice lengths are the unstrained crystal's, and the bare levels the strained film's.", "hse06_gap_eV": 3.14, "r2scan_rvv10_gap_without_spin_orbit_coupling_eV": 2.57, "spin_orbit_coupling_included": false, "bare_ionisation_energy_eV": 6.19, "bare_electron_affinity_eV": 3.05}, "fit": "2 cells of SiC(10-10) on 3 of BaS(100), with [1-210] along [001], in 61.2 Å² and 148 atoms; the film is strained by +3.9% and −4.8% in the plane and −0.2% along its normal", "values": {"valence_offset_eV": 1.24, "conduction_offset_eV": 1.31, "work_of_separation_J_per_m2": 0.86, "shortest_distance_across_A": 2.26, "interface_dipole_eV": 2.48, "alignment": "staggered (type II), with the lower conduction edge in BaS and the higher valence edge in SiC"}, "standard_errors": {}, "definitions": {"valence_offset_eV": "The film's valence edge less the substrate's.", "conduction_offset_eV": "The film's conduction edge less the substrate's.", "work_of_separation_J_per_m2": "The energy to part the interface into two relaxed slabs, with the film still strained.", "shortest_distance_across_A": "The shortest distance between an atom of the substrate and one of the film.", "interface_dipole_eV": "How far joining raises the film's levels against the substrate's, from where a common vacuum level puts them."}, "search": ["the learned potential PET-MAD, with D3's dispersion, relaxed 32 placings, and has a work of separation of 0.95 J/m² for this one", "BaS ends, before relaxing and in one cell of its face, in BaS, BaS at 3.2 Å", "SiC ends, before relaxing and in one cell of its face, in SiC, Si₂C₂ at 0.9 Å, SiC at 1.8 Å, SiC at 2.7 Å"], "other_endings": [], "bonding": "shortest distance across 2.26 Å (Si–S, the film's atom first); contacts within 1.17 times their covalent radii and 0.7 Å of both atoms' shortest: Si–S 3.3 per nm² at 2.26–2.37 Å, C–Ba 4.9 per nm² at 2.81–3.17 Å, Si–Ba 4.9 per nm² at 3.09–3.36 Å", "structure": {"cell_A": [[4.517, 4.517, 0.0], [-9.034, 4.517, 0.0], [0.0, 0.0, 50.4]], "symbols": "Ba S Ba S Ba S Ba S Ba S Ba S Ba S Ba S Ba S Ba S Ba S Ba S Ba S Ba S Ba S Ba S Ba S Ba S Si C Si Si C C Si C Si C Si Si C C Si C Si C Si Si C C Si C Si C Si Si C C Si C Si C Si Si C C Si C Si C Si Si C C Si C Si C Si Si C C Si C Si C Si Si C C Si C Si C Si Si C C Si C Si C Si Si C C Si C Si C Si Si C C Si C Si C Si Si C C Si C Si C Si Si C C Si C Si C Si Si C C Si C", "substrate_atoms": 36, "positions_from_the_learned_potential_A": [[-2.26, 6.78, 7.24], [-4.51, 4.52, 7.25], [-4.51, 4.52, 10.38], [-2.26, 6.78, 10.37], [-2.26, 6.78, 13.59], [-4.52, 4.52, 13.59], [-4.52, 4.52, 16.78], [-2.26, 6.78, 16.78], [-2.26, 6.8, 19.89], [-4.5, 4.54, 19.99], [-4.5, 4.59, 23.64], [-2.18, 6.82, 22.83], [-6.77, 6.78, 7.24], [-9.03, 4.52, 7.25], [0.0, 0.0, 10.38], [2.26, 2.26, 10.37], [2.26, 2.26, 13.59], [0.0, 0.0, 13.59], [0.0, 0.0, 16.78], [2.26, 2.26, 16.78], [-6.71, 6.75, 19.92], [0.0, 0.05, 20.07], [-4.2, 8.87, 23.4], [2.35, 2.51, 24.21], [-2.26, 2.26, 7.24], [0.0, 4.52, 7.25], [0.0, 4.52, 10.38], [-2.26, 2.26, 10.37], [-2.26, 2.26, 13.59], [-0.0, 4.52, 13.59], [-0.0, 4.52, 16.78], [-2.26, 2.26, 16.78], [-2.29, 2.24, 20.02], [0.03, 4.43, 19.98], [-0.2, 4.64, 23.05], [-2.14, 1.78, 23.38], [-3.95, 7.09, 43.12], [-5.17, 8.31, 43.16], [2.2, 3.2, 42.6], [-3.16, 4.04, 42.31], [-1.35, 2.24, 42.36], [-4.48, 5.36, 42.63], [-0.49, 3.63, 41.52], [-1.8, 4.94, 41.46], [-7.32, 3.69, 40.65], [0.42, 0.47, 40.66], [3.44, 4.22, 39.77], [-2.21, 5.36, 39.72], [-0.12, 3.26, 39.71], [-3.51, 6.66, 39.79], [-1.64, 2.52, 38.88], [-2.95, 3.84, 38.89], [-3.91, 7.05, 37.96], [3.82, 3.84, 37.95], [2.3, 3.1, 37.08], [-3.34, 4.23, 37.11], [-1.25, 2.14, 37.1], [-4.64, 5.53, 37.09], [-0.52, 3.67, 36.23], [-1.82, 4.97, 36.24], [-7.3, 3.67, 35.3], [0.43, 0.45, 35.29], [3.43, 4.23, 34.42], [-2.21, 5.36, 34.45], [-0.12, 3.27, 34.44], [-3.51, 6.66, 34.44], [-1.65, 2.54, 33.58], [-2.95, 3.84, 33.59], [-3.91, 7.05, 32.65], [3.82, 3.84, 32.63], [2.3, 3.1, 31.77], [-3.34, 4.23, 31.8], [-1.25, 2.14, 31.78], [-4.64, 5.53, 31.78], [-0.52, 3.67, 30.92], [-1.82, 4.97, 30.93], [-7.29, 3.66, 29.97], [0.42, 0.45, 29.96], [3.43, 4.19, 29.11], [-2.22, 5.37, 29.14], [-0.11, 3.28, 29.11], [-3.52, 6.66, 29.13], [-1.66, 2.53, 28.31], [-2.95, 3.83, 28.32], [-3.92, 7.01, 27.27], [3.79, 3.79, 27.31], [0.12, 0.75, 26.58], [-1.16, 6.58, 26.37], [1.09, 4.41, 26.36], [-2.46, 7.85, 26.52], [-0.61, 3.76, 26.05], [-1.83, 4.93, 25.73], [-6.21, 4.83, 43.12], [-7.42, 6.05, 43.16], [-0.06, 0.95, 42.6], [-0.9, 6.3, 42.31], [0.91, 4.5, 42.36], [-2.22, 7.62, 42.63], [-2.75, 1.37, 41.52], [-4.06, 2.68, 41.46], [-5.06, 5.95, 40.65], [2.68, 2.72, 40.66], [1.18, 1.96, 39.77], [-4.47, 3.1, 39.72], [2.14, 5.52, 39.71], [-5.77, 4.4, 39.79], [0.62, 4.78, 38.88], [-0.7, 6.1, 38.89], [-6.17, 4.8, 37.96], [1.56, 1.58, 37.95], [0.05, 0.84, 37.08], [-1.08, 6.49, 37.11], [1.0, 4.4, 37.1], [-2.38, 7.79, 37.09], [-2.78, 1.41, 36.23], [-4.08, 2.71, 36.24], [-5.04, 5.93, 35.3], [2.69, 2.71, 35.29], [1.18, 1.97, 34.42], [-4.47, 3.1, 34.45], [2.13, 5.53, 34.44], [-5.77, 4.4, 34.44], [0.61, 4.8, 33.58], [-0.7, 6.1, 33.59], [-6.17, 4.8, 32.65], [1.56, 1.58, 32.63], [0.05, 0.84, 31.77], [-1.08, 6.49, 31.8], [1.0, 4.4, 31.78], [-2.38, 7.79, 31.78], [-2.78, 1.41, 30.92], [-4.08, 2.71, 30.93], [-5.03, 5.91, 29.98], [2.69, 2.7, 29.99], [1.19, 1.97, 29.12], [-4.49, 3.1, 29.14], [2.14, 5.51, 29.13], [-5.78, 4.41, 29.14], [0.61, 4.85, 28.25], [-0.72, 6.12, 28.26], [-6.14, 4.79, 27.29], [1.58, 1.6, 27.34], [2.32, 3.03, 26.38], [-3.41, 4.26, 26.52], [-1.19, 2.07, 26.47], [-4.67, 5.54, 26.5], [-2.79, 1.57, 25.6], [-4.1, 2.74, 25.72]], "relaxed_positions_A": [[-2.26, 6.78, 7.24], [-4.51, 4.52, 7.25], [-4.51, 4.52, 10.38], [-2.26, 6.78, 10.37], [-2.26, 6.78, 13.59], [-4.52, 4.52, 13.59], [-4.52, 4.52, 16.78], [-2.26, 6.78, 16.78], [-2.27, 6.81, 19.9], [-4.51, 4.54, 19.96], [-4.51, 4.61, 23.64], [-2.22, 6.85, 22.84], [-6.77, 6.78, 7.24], [-9.03, 4.52, 7.25], [0.0, 0.0, 10.38], [2.26, 2.26, 10.37], [2.26, 2.26, 13.59], [0.0, 0.0, 13.59], [0.0, 0.0, 16.78], [2.26, 2.26, 16.78], [-6.72, 6.76, 19.95], [0.0, 0.05, 20.06], [-4.24, 8.9, 23.43], [2.3, 2.5, 24.16], [-2.26, 2.26, 7.24], [0.0, 4.52, 7.25], [0.0, 4.52, 10.38], [-2.26, 2.26, 10.37], [-2.26, 2.26, 13.59], [0.0, 4.52, 13.59], [0.0, 4.52, 16.78], [-2.26, 2.26, 16.78], [-2.29, 2.25, 20.04], [0.02, 4.44, 19.94], [-0.18, 4.69, 23.04], [-2.13, 1.84, 23.31], [-3.96, 7.09, 43.12], [-5.18, 8.31, 43.16], [2.19, 3.2, 42.61], [-3.17, 4.04, 42.31], [-1.36, 2.24, 42.37], [-4.49, 5.36, 42.63], [-0.5, 3.63, 41.52], [-1.81, 4.94, 41.46], [-7.33, 3.69, 40.65], [0.41, 0.47, 40.66], [3.43, 4.22, 39.77], [-2.23, 5.36, 39.72], [-0.13, 3.26, 39.71], [-3.52, 6.66, 39.79], [-1.65, 2.52, 38.88], [-2.97, 3.84, 38.89], [-3.92, 7.06, 37.96], [3.81, 3.84, 37.95], [2.29, 3.1, 37.08], [-3.35, 4.23, 37.11], [-1.27, 2.14, 37.1], [-4.65, 5.53, 37.1], [-0.54, 3.67, 36.24], [-1.84, 4.97, 36.25], [-7.31, 3.67, 35.31], [0.42, 0.45, 35.29], [3.42, 4.23, 34.43], [-2.22, 5.36, 34.46], [-0.14, 3.27, 34.44], [-3.52, 6.66, 34.44], [-1.66, 2.54, 33.58], [-2.97, 3.84, 33.59], [-3.92, 7.06, 32.65], [3.81, 3.84, 32.63], [2.29, 3.1, 31.77], [-3.35, 4.23, 31.8], [-1.27, 2.14, 31.79], [-4.65, 5.53, 31.78], [-0.54, 3.67, 30.92], [-1.84, 4.97, 30.93], [-7.3, 3.66, 29.98], [0.41, 0.45, 29.96], [3.41, 4.2, 29.12], [-2.22, 5.36, 29.14], [-0.12, 3.28, 29.1], [-3.53, 6.66, 29.13], [-1.66, 2.53, 28.29], [-2.96, 3.82, 28.3], [-3.93, 7.0, 27.3], [3.77, 3.77, 27.31], [0.14, 0.73, 26.68], [-1.17, 6.58, 26.37], [1.09, 4.4, 26.34], [-2.49, 7.88, 26.51], [-0.6, 3.74, 25.99], [-1.83, 4.92, 25.74], [-6.22, 4.83, 43.12], [-7.44, 6.06, 43.16], [-0.07, 0.95, 42.61], [-0.91, 6.3, 42.31], [0.9, 4.5, 42.37], [-2.23, 7.62, 42.63], [-2.76, 1.38, 41.52], [-4.07, 2.68, 41.46], [-5.07, 5.95, 40.65], [2.67, 2.73, 40.66], [1.17, 1.96, 39.77], [-4.49, 3.1, 39.72], [2.13, 5.52, 39.71], [-5.78, 4.4, 39.79], [0.61, 4.78, 38.88], [-0.71, 6.1, 38.89], [-6.18, 4.8, 37.96], [1.55, 1.58, 37.95], [0.03, 0.84, 37.08], [-1.09, 6.49, 37.11], [0.99, 4.4, 37.1], [-2.4, 7.79, 37.1], [-2.79, 1.41, 36.24], [-4.1, 2.71, 36.25], [-5.05, 5.93, 35.31], [2.68, 2.71, 35.29], [1.16, 1.97, 34.43], [-4.48, 3.1, 34.46], [2.12, 5.53, 34.44], [-5.78, 4.4, 34.44], [0.59, 4.8, 33.58], [-0.71, 6.1, 33.59], [-6.18, 4.8, 32.65], [1.55, 1.58, 32.63], [0.03, 0.84, 31.77], [-1.09, 6.49, 31.8], [0.99, 4.4, 31.79], [-2.4, 7.79, 31.78], [-2.79, 1.41, 30.92], [-4.1, 2.71, 30.93], [-5.04, 5.92, 29.99], [2.68, 2.71, 29.99], [1.18, 1.98, 29.14], [-4.5, 3.1, 29.14], [2.13, 5.51, 29.12], [-5.79, 4.4, 29.14], [0.59, 4.85, 28.23], [-0.73, 6.12, 28.24], [-6.14, 4.8, 27.31], [1.59, 1.6, 27.36], [2.31, 3.01, 26.37], [-3.42, 4.25, 26.51], [-1.16, 2.03, 26.41], [-4.68, 5.54, 26.49], [-2.8, 1.56, 25.57], [-4.11, 2.73, 25.69]], "largest_force_eV_per_A": 0.119}, "run_times": ["structure search with the learned potential PET-MAD and D3 (148 atoms): 531 s on 16 vCPUs (AMD EPYC).", "r²SCAN+rVV10 potentials and edges of a bulk crystal in our DFT code, 2 runs (2 to 8 atoms): 5 to 9 s each on 16 vCPUs (AMD EPYC).", "HSE06 band edges of a bulk crystal in our DFT code, 2 runs (2 to 8 atoms): 6 to 8 s each on 16 vCPUs (AMD EPYC).", "r²SCAN+rVV10 relaxation of a slab in our DFT code, 3 runs (36 to 148 atoms): 23 to 429 s each on 16 vCPUs (AMD EPYC, Intel Xeon).", "r²SCAN+rVV10 single point of a slab in our DFT code, 3 runs (36 to 148 atoms): 10 to 73 s each on 16 vCPUs (AMD EPYC)."]}